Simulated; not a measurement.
{"material": "Pnma NaMgF₃(101) on Ia-3 Lu₂O₃(100)", "family": "junctions of semiconductors and insulators", "design": {"substrate": "Lu2O3", "film": "NaMgF3", "fit": 1}, "method": "One abrupt interface between two stoichiometric slabs in vacuum, at 0 K, with the film strained to the substrate. Indices are on the axes of each space group's standard setting. Each crystal was relaxed beforehand in r²SCAN+rVV10 in VASP. The learned potential PET-MAD ranked its faces and endings, and with D3 chose the arrangement, and but for magnetic metals and some other magnets set the film's thinning and inner displacements and each slab's far face, which DFT holds as they are. r²SCAN+rVV10 in our DFT code (PAW, 480 eV, dipole correction) relaxed up to 6 Å on each side of the interface, and the same atoms of each slab alone, for up to three pairs of endings. The values are those of the pair with the highest work of separation less the cost of its two cuts, which is the potential's less what the bare slabs gain in DFT. Band edges are those of the unstrained bulk crystals in HSE06, plus any spin–orbit shift from r²SCAN in VASP, lined up by the atoms' potentials in each slab's middle, and followed to the interface along any field there.", "check_against_measurements": {"summary": "The valence offsets were compared with published measurements on 103 pairs, whatever face was measured, and the conduction offsets on 40, many of them derived from measured gaps. They were 0.91 and 0.93 eV off (root mean square). Half of the valence offsets were within 0.38 eV, but 19 missed by over 1 eV, and the worst by 3.9 eV. Sorted afterwards, those with a face that is said to be made neutral by a partly filled plane, or with a warning of a field, did no better than predicting no change, and those with a gap of over 6 eV were about 1.2 eV off. The work and the dipole are unchecked. About a fifth of the library was added after this comparison: most of its magnets, ordered alloys and semimetals, every crystal of over 24 atoms, and those with Pr, Nd or a noble gas.", "properties": {"valence offset": {"bar": "missed, with a mean error in a change of 0.92 eV, against a bar of 0.35 and 1.76 for predicting no change", "least_change_taken_as_resolved": "0.95 eV"}, "conduction offset": {"bar": "missed, with a mean error in a change of 0.70 eV, against a bar of 0.35 and 1.42 for predicting no change", "least_change_taken_as_resolved": "0.95 eV"}}}, "warnings": ["The 4f electrons of Lu are held in the core, as for a trivalent atom, by pslibrary's PAW files with an added f projector that was set by agreement with VASP.", "Only those faces of Lu₂O₃ that have small cells were tried, so it may have one of lower energy.", "Nothing tests how far the two crystals would react in time, or whether this interface could be grown. Other faces, endings or oxygen contents can give very different values."], "caution": "Some of these results are doubtful; see the notes after them.", "substrate": {"formula": "Lu2O3", "space_group": "Ia-3", "face": "(100)", "cells_in_the_ending": 1, "outer_planes_before_relaxing": "O, Lu₂ at 1.2 Å, Lu₂ at 1.6 Å, O₇ at 2.4 Å (the cut goes through a plane of O₈, and leaves it partly filled, with O)", "on_the_relaxed_bare_face": "each element's outermost atom lies at a depth of 0.0 Å for O and 1.2 Å for Lu", "hse06_gap_eV": 5.72, "r2scan_rvv10_gap_without_spin_orbit_coupling_eV": 4.64, "spin_orbit_coupling_included": true, "bare_ionisation_energy_eV": 5.89, "bare_electron_affinity_eV": 0.18}, "film": {"formula": "NaMgF3", "space_group": "Pnma", "face": "(101)", "cells_in_the_ending": 1, "outer_planes_before_relaxing": "F₄, Mg₄F at 0.5 Å, F₃ at 0.9 Å, Na₂F₄ at 2.3 Å", "on_the_relaxed_bare_face": "each element's outermost atom lies at a depth of 0.0 Å for F, 0.7 Å for Mg and 2.4 Å for Na", "note": "The lattice lengths are the unstrained crystal's, and the bare levels the strained film's.", "hse06_gap_eV": 9.61, "r2scan_rvv10_gap_without_spin_orbit_coupling_eV": 8.16, "spin_orbit_coupling_included": false, "bare_ionisation_energy_eV": 10.01, "bare_electron_affinity_eV": 0.4}, "fit": "2 cells of NaMgF₃(101) on 1 of Lu₂O₃(100), with [1-1-1] along [001], in 104.8 Å² and 360 atoms; the film is strained by −4.1% and −4.4% in the plane and +3.4% along its normal", "values": {"valence_offset_eV": -3.88, "conduction_offset_eV": 0.01, "work_of_separation_J_per_m2": 1.36, "shortest_distance_across_A": 2.0, "interface_dipole_eV": 0.24, "alignment": "between types I and II, as the two conduction edges are nearly level"}, "standard_errors": {}, "definitions": {"valence_offset_eV": "The film's valence edge less the substrate's.", "conduction_offset_eV": "The film's conduction edge less the substrate's.", "work_of_separation_J_per_m2": "The energy to part the interface into two relaxed slabs, with the film still strained.", "shortest_distance_across_A": "The shortest distance between an atom of the substrate and one of the film.", "interface_dipole_eV": "How far joining raises the film's levels against the substrate's, from where a common vacuum level puts them."}, "search": ["the learned potential PET-MAD, with D3's dispersion, relaxed 96 placings of 4 pairs of endings, and has a work of separation of 1.38 J/m² for this one", "Lu₂O₃ ends, before relaxing and in one cell of its face, in O, Lu₂ at 1.2 Å, Lu₂ at 1.6 Å, O₇ at 2.4 Å (the cut goes through a plane of O₈, and leaves it partly filled, with O)", "NaMgF₃ ends, before relaxing and in one cell of its face, in F₄, Mg₄F at 0.5 Å, F₃ at 0.9 Å, Na₂F₄ at 2.3 Å"], "other_endings": ["in the same DFT with NaMgF₃ ending in Na₂F₄, Na₂ at 0.5 Å, F₄ at 1.8 Å, Mg₄F at 2.2 Å, which ranks 0.18 J/m² behind: valence offset −2.98 eV, conduction offset +0.91 eV, dipole −0.36 eV and work of separation 1.17 J/m², with a bare ionisation energy of 8.52 eV for NaMgF₃ and F–Lu nearest across (its joined cell's furthest atom, of Na, moved 3.78 Å; less sure, for states deep in a bare slab's gap, a rearranged joined cell and the start of a reaction or of mixing)", "in the same DFT with Lu₂O₃ ending in O₂, Lu₂ at 1.2 Å, Lu₂ at 1.6 Å, O₆ at 2.4 Å (the cut goes through a plane of O₈, and leaves it partly filled, with O₂), which ranks 0.29 J/m² behind: valence offset −3.63 eV, conduction offset +0.27 eV, dipole −1.42 eV and work of separation 1.00 J/m², with a bare ionisation energy of 7.80 eV for Lu₂O₃ and Mg–O nearest across (its joined cell's furthest atom, of F, moved 1.41 Å; less sure, for states deep in a bare slab's gap and a rearranged joined cell)"], "bonding": "shortest distance across 2.00 Å (Mg–O, the film's atom first); contacts within 1.17 times their covalent radii and 0.7 Å of both atoms' shortest: Mg–O 2.9 per nm² at 2.00–2.03 Å, F–Lu 8.6 per nm² at 2.24–2.62 Å", "structure": {"cell_A": [[10.239, 0.0, 0.0], [0.0, 10.239, 0.0], [0.0, 0.0, 56.0]], "symbols": "O Lu Lu Lu Lu O O O O O O O O O O O Lu Lu Lu Lu Lu Lu Lu Lu O O O O O O O O O O O O Lu Lu Lu Lu Lu Lu Lu Lu O O O O O O O O O O O O Lu Lu Lu Lu Lu Lu Lu Lu O O O O O O O O O O O O Lu Lu Lu Lu Lu Lu Lu Lu O O O O O O O O O O O O Lu Lu Lu Lu Lu Lu Lu Lu O O O O O O O O O O O O Lu Lu Lu Lu Lu Lu Lu Lu O O O O O O O O O O O O Lu Lu Lu Lu Lu Lu Lu Lu O O O O O O O O O O O Lu Lu Lu Lu O Na Na F F F F Na Na F F F F Mg Mg Mg Mg F F F F Na Na F F F F Na Na F F F F Mg Mg Mg Mg F F F F Na Na F F F F Na Na F F F F Mg Mg Mg Mg F F F F Na Na F F F F Na Na F F F F Mg Mg Mg Mg F F F F Na Na F F F F Na Na F F F F Mg Mg Mg Mg F F F F Na Na F F F F Na Na F F F F Mg Mg Mg Mg F F F F Na Na F F F F Na Na F F F F Mg Mg Mg Mg F F F F Na Na F F F F Na Na F F F F Mg Mg Mg Mg F F F F Na Na F F F F Na Na F F F F Mg Mg Mg Mg F F F F Na Na F F F F Na Na F F F F Mg Mg Mg Mg F F F F", "substrate_atoms": 160, "positions_from_the_learned_potential_A": [[8.64, 6.4, 7.21], [4.77, 7.44, 8.41], [9.75, 7.62, 8.42], [2.53, 0.13, 8.75], [7.92, 5.1, 8.67], [1.36, 8.55, 9.15], [9.25, 3.62, 9.42], [6.37, 6.76, 9.36], [3.85, 1.58, 9.38], [3.63, 6.19, 9.47], [8.79, 9.01, 9.5], [6.96, 0.85, 9.64], [6.46, 4.0, 9.85], [1.24, 1.13, 9.95], [9.1, 6.34, 9.98], [4.07, 9.03, 9.51], [7.63, 7.8, 10.85], [7.76, 2.46, 10.6], [2.67, 2.43, 10.91], [2.55, 7.62, 10.81], [5.29, 0.43, 10.64], [10.12, 4.73, 10.96], [10.18, 9.93, 10.82], [5.22, 5.33, 10.83], [9.19, 1.22, 11.9], [4.03, 3.87, 11.87], [6.14, 9.03, 11.87], [1.13, 6.34, 11.82], [3.58, 1.1, 12.2], [1.57, 9.1, 12.13], [6.69, 6.24, 12.19], [8.69, 4.01, 12.25], [3.88, 6.68, 12.29], [6.37, 1.62, 12.27], [8.98, 8.69, 12.34], [1.26, 3.55, 12.2], [2.58, 5.12, 13.08], [7.64, 0.05, 13.07], [9.9, 2.55, 13.43], [0.33, 7.69, 13.41], [5.44, 7.68, 13.41], [4.82, 2.54, 13.42], [7.67, 5.12, 13.77], [2.56, 10.23, 13.75], [6.35, 3.56, 14.55], [3.89, 8.68, 14.55], [1.23, 1.56, 14.55], [9.01, 6.68, 14.55], [6.68, 9.13, 14.67], [8.68, 1.11, 14.67], [3.56, 4.01, 14.67], [1.56, 6.23, 14.67], [1.11, 9.01, 15.0], [6.23, 6.35, 15.0], [4.01, 1.23, 15.0], [9.13, 3.89, 15.0], [2.56, 2.56, 16.0], [2.56, 7.68, 16.0], [7.68, 7.68, 16.0], [7.68, 2.56, 16.0], [0.0, 5.46, 16.0], [5.12, 9.9, 16.0], [5.12, 4.78, 16.0], [0.0, 0.34, 16.0], [4.01, 6.35, 17.0], [9.13, 9.01, 17.0], [1.11, 3.89, 17.0], [6.23, 1.23, 17.0], [8.68, 6.23, 17.33], [6.68, 4.01, 17.33], [1.56, 1.11, 17.33], [3.56, 9.13, 17.33], [9.01, 1.56, 17.45], [1.23, 6.68, 17.45], [3.89, 3.56, 17.45], [6.35, 8.68, 17.45], [7.68, 0.0, 18.22], [2.56, 5.12, 18.22], [4.78, 7.68, 18.56], [5.46, 2.56, 18.56], [0.34, 2.56, 18.56], [9.9, 7.68, 18.56], [2.56, 0.0, 18.9], [7.68, 5.12, 18.9], [1.23, 8.68, 19.67], [9.01, 3.56, 19.67], [6.35, 6.68, 19.67], [3.89, 1.56, 19.67], [1.56, 4.01, 19.79], [3.56, 6.23, 19.79], [8.68, 9.13, 19.79], [6.68, 1.11, 19.79], [6.23, 3.89, 20.12], [1.11, 1.23, 20.12], [9.13, 6.35, 20.12], [4.01, 9.01, 20.12], [7.68, 7.68, 21.12], [7.68, 2.56, 21.12], [2.56, 2.56, 21.12], [2.56, 7.68, 21.12], [5.12, 0.34, 21.12], [0.0, 4.78, 21.12], [0.0, 9.9, 21.12], [5.12, 5.46, 21.12], [9.13, 1.23, 22.12], [4.01, 3.89, 22.12], [6.23, 9.01, 22.12], [1.11, 6.35, 22.12], [3.56, 1.11, 22.45], [1.56, 9.13, 22.45], [6.68, 6.23, 22.45], [8.68, 4.01, 22.45], [3.89, 6.68, 22.57], [6.35, 1.56, 22.57], [9.01, 8.68, 22.57], [1.23, 3.56, 22.57], [2.57, 5.11, 23.37], [7.67, 0.01, 23.37], [9.91, 2.56, 23.72], [0.35, 7.7, 23.71], [5.42, 7.71, 23.73], [4.78, 2.55, 23.71], [7.67, 5.15, 24.05], [2.6, 10.18, 24.06], [6.34, 3.59, 24.77], [3.88, 8.62, 24.89], [1.27, 1.54, 24.78], [9.0, 6.71, 24.94], [6.66, 9.15, 24.95], [8.67, 1.13, 24.93], [3.55, 3.97, 24.93], [1.57, 6.24, 24.88], [1.08, 9.02, 25.23], [6.22, 6.38, 25.25], [4.11, 1.18, 25.27], [9.11, 3.9, 25.3], [2.63, 2.43, 26.28], [2.51, 7.79, 26.55], [7.58, 7.82, 26.26], [7.6, 2.59, 26.25], [0.14, 5.51, 26.16], [4.98, 9.82, 26.55], [5.06, 4.88, 26.28], [0.01, 0.31, 26.27], [3.85, 6.26, 27.25], [9.02, 9.1, 27.18], [1.2, 3.91, 27.09], [6.18, 1.23, 27.54], [6.67, 4.08, 27.6], [1.42, 1.2, 27.65], [3.36, 9.31, 27.65], [8.88, 1.67, 27.74], [1.09, 6.58, 27.7], [3.89, 3.47, 27.73], [6.44, 8.69, 27.82], [7.76, 10.17, 28.44], [2.47, 5.15, 28.46], [5.51, 2.81, 28.76], [0.34, 2.63, 28.53], [1.42, 3.82, 29.86], [0.9, 8.36, 48.79], [3.66, 0.88, 48.73], [0.44, 0.56, 48.68], [8.46, 2.79, 48.68], [8.89, 8.26, 48.69], [0.79, 6.12, 48.69], [0.5, 2.84, 48.53], [8.35, 0.45, 48.49], [6.9, 9.25, 47.28], [2.36, 1.49, 47.06], [4.26, 9.83, 47.06], [1.63, 9.1, 46.87], [0.77, 5.65, 46.72], [3.31, 8.22, 46.69], [0.75, 0.53, 46.69], [8.42, 8.23, 46.72], [10.11, 2.22, 46.46], [9.37, 9.84, 46.36], [7.49, 1.48, 46.35], [9.94, 7.17, 46.23], [3.42, 0.65, 45.0], [0.92, 8.37, 44.86], [7.91, 8.18, 44.76], [5.83, 0.01, 44.76], [1.19, 0.5, 44.72], [3.28, 8.66, 44.72], [8.18, 0.28, 44.6], [0.57, 2.91, 44.47], [9.42, 1.52, 43.29], [9.93, 9.1, 43.16], [1.63, 7.16, 43.16], [4.12, 1.34, 43.01], [3.23, 8.13, 42.77], [0.67, 5.57, 42.77], [8.35, 8.13, 42.77], [0.66, 0.45, 42.77], [7.45, 9.8, 42.53], [1.64, 2.04, 42.38], [9.94, 3.98, 42.38], [2.15, 9.62, 42.25], [0.77, 8.23, 41.07], [3.4, 0.61, 40.96], [0.13, 0.4, 40.83], [8.29, 2.47, 40.83], [8.8, 8.09, 40.8], [0.63, 6.02, 40.8], [0.42, 2.76, 40.67], [8.16, 0.26, 40.56], [6.77, 9.12, 39.38], [2.17, 1.33, 39.25], [4.11, 9.64, 39.25], [1.47, 8.94, 39.1], [0.58, 5.49, 38.86], [3.14, 8.05, 38.86], [0.58, 0.37, 38.86], [8.26, 8.05, 38.86], [9.93, 2.04, 38.62], [9.23, 9.64, 38.47], [7.29, 1.34, 38.47], [9.75, 6.97, 38.34], [3.24, 0.47, 37.16], [0.76, 8.21, 37.05], [2.61, 2.88, 36.92], [0.53, 4.95, 36.91], [1.04, 0.33, 36.89], [3.11, 8.5, 36.89], [8.01, 0.12, 36.76], [0.4, 2.74, 36.65], [9.23, 1.34, 35.39], [9.78, 8.91, 35.28], [1.48, 7.01, 35.3], [3.93, 1.14, 35.15], [3.07, 8.01, 34.95], [0.48, 5.4, 34.96], [8.18, 7.95, 34.97], [0.51, 0.28, 34.97], [7.27, 9.61, 34.75], [1.48, 1.85, 34.5], [9.77, 3.79, 34.52], [1.99, 9.47, 34.39], [0.63, 8.1, 33.21], [3.12, 0.51, 33.05], [10.14, 0.22, 32.9], [8.01, 2.24, 32.93], [8.6, 8.04, 32.92], [0.43, 5.97, 33.03], [0.23, 2.55, 32.84], [7.94, 0.02, 32.83], [1.68, 4.01, 32.28], [1.82, 1.31, 31.35], [3.93, 9.48, 31.4], [1.31, 8.77, 31.15], [5.42, 0.27, 31.05], [2.98, 7.9, 30.95], [0.38, 0.12, 31.01], [2.79, 2.97, 31.07], [9.61, 1.72, 30.5], [9.05, 9.43, 30.25], [6.96, 1.28, 30.3], [9.64, 6.61, 30.57], [6.02, 3.24, 48.79], [8.78, 6.0, 48.73], [5.56, 5.68, 48.68], [3.34, 7.91, 48.68], [3.77, 3.14, 48.69], [5.91, 1.0, 48.69], [5.62, 7.96, 48.53], [3.23, 5.57, 48.49], [1.78, 4.13, 47.28], [7.48, 6.61, 47.06], [9.38, 4.71, 47.06], [6.75, 3.98, 46.87], [5.89, 0.53, 46.72], [8.43, 3.1, 46.69], [5.87, 5.65, 46.69], [3.3, 3.11, 46.72], [4.99, 7.34, 46.46], [4.25, 4.72, 46.36], [2.37, 6.6, 46.35], [4.82, 2.05, 46.23], [8.54, 5.77, 45.0], [6.04, 3.25, 44.86], [2.79, 3.06, 44.76], [0.71, 5.13, 44.76], [6.31, 5.62, 44.72], [8.4, 3.54, 44.72], [3.06, 5.4, 44.6], [5.69, 8.03, 44.47], [4.3, 6.64, 43.29], [4.81, 3.98, 43.16], [6.75, 2.04, 43.16], [9.24, 6.46, 43.01], [8.35, 3.01, 42.77], [5.79, 0.45, 42.77], [3.23, 3.01, 42.77], [5.78, 5.57, 42.77], [2.33, 4.68, 42.53], [6.75, 7.16, 42.38], [4.82, 9.1, 42.38], [7.27, 4.5, 42.25], [5.89, 3.11, 41.07], [8.52, 5.73, 40.96], [5.25, 5.52, 40.83], [3.17, 7.59, 40.83], [3.68, 2.97, 40.8], [5.75, 0.9, 40.8], [5.54, 7.88, 40.67], [3.04, 5.38, 40.56], [1.66, 4.0, 39.38], [7.29, 6.45, 39.25], [9.23, 4.52, 39.25], [6.59, 3.82, 39.1], [5.7, 0.37, 38.86], [8.26, 2.93, 38.86], [5.7, 5.49, 38.86], [3.14, 2.93, 38.86], [4.81, 7.15, 38.62], [4.11, 4.52, 38.47], [2.17, 6.46, 38.47], [4.63, 1.85, 38.34], [8.36, 5.59, 37.16], [5.88, 3.09, 37.05], [7.73, 8.0, 36.92], [5.65, 10.07, 36.91], [6.16, 5.45, 36.89], [8.23, 3.38, 36.89], [2.89, 5.24, 36.76], [5.52, 7.86, 36.65], [4.12, 6.44, 35.33], [4.68, 3.8, 35.27], [6.57, 1.89, 35.29], [9.03, 6.27, 35.17], [8.18, 2.86, 34.98], [5.6, 0.27, 34.98], [3.06, 2.83, 34.94], [5.68, 5.4, 34.95], [2.15, 4.48, 34.84], [6.59, 7.0, 34.47], [4.69, 8.92, 34.53], [7.15, 4.34, 34.36], [5.74, 2.93, 33.3], [8.42, 5.59, 33.05], [5.16, 5.24, 32.92], [3.02, 7.53, 32.94], [3.64, 2.71, 32.93], [5.68, 0.68, 32.92], [5.45, 7.84, 32.73], [3.01, 5.41, 33.12], [6.71, 9.06, 31.17], [7.11, 6.36, 31.4], [9.23, 4.14, 31.5], [6.54, 3.76, 30.72], [0.61, 5.2, 31.12], [8.08, 2.73, 31.1], [5.52, 5.41, 31.03], [8.28, 7.79, 30.99], [4.65, 7.03, 30.71], [4.1, 4.34, 30.33], [2.16, 6.26, 30.51], [4.35, 1.74, 30.42]], "relaxed_positions_A": [[8.64, 6.4, 7.21], [4.77, 7.44, 8.41], [9.75, 7.62, 8.42], [2.53, 0.13, 8.75], [7.92, 5.1, 8.67], [1.36, 8.55, 9.15], [9.25, 3.62, 9.42], [6.37, 6.76, 9.36], [3.85, 1.58, 9.38], [3.63, 6.19, 9.47], [8.79, 9.01, 9.5], [6.96, 0.85, 9.64], [6.46, 4.0, 9.85], [1.24, 1.13, 9.95], [9.1, 6.34, 9.98], [4.07, 9.03, 9.51], [7.63, 7.8, 10.85], [7.76, 2.46, 10.6], [2.67, 2.43, 10.91], [2.55, 7.62, 10.81], [5.29, 0.43, 10.64], [10.12, 4.73, 10.96], [10.18, 9.93, 10.82], [5.22, 5.33, 10.83], [9.19, 1.22, 11.9], [4.03, 3.87, 11.87], [6.14, 9.03, 11.87], [1.13, 6.34, 11.82], [3.58, 1.1, 12.2], [1.57, 9.1, 12.13], [6.69, 6.24, 12.19], [8.69, 4.01, 12.25], [3.88, 6.68, 12.29], [6.37, 1.62, 12.27], [8.98, 8.69, 12.34], [1.26, 3.55, 12.2], [2.58, 5.12, 13.08], [7.64, 0.05, 13.07], [9.9, 2.55, 13.43], [0.33, 7.69, 13.41], [5.44, 7.68, 13.41], [4.82, 2.54, 13.42], [7.67, 5.12, 13.77], [2.56, 10.23, 13.75], [6.35, 3.56, 14.55], [3.89, 8.68, 14.55], [1.23, 1.56, 14.55], [9.01, 6.68, 14.55], [6.68, 9.13, 14.67], [8.68, 1.11, 14.67], [3.56, 4.01, 14.67], [1.56, 6.23, 14.67], [1.11, 9.01, 15.0], [6.23, 6.35, 15.0], [4.01, 1.23, 15.0], [9.13, 3.89, 15.0], [2.56, 2.56, 16.0], [2.56, 7.68, 16.0], [7.68, 7.68, 16.0], [7.68, 2.56, 16.0], [0.0, 5.46, 16.0], [5.12, 9.9, 16.0], [5.12, 4.78, 16.0], [0.0, 0.34, 16.0], [4.01, 6.35, 17.0], [9.13, 9.01, 17.0], [1.11, 3.89, 17.0], [6.23, 1.23, 17.0], [8.68, 6.23, 17.33], [6.68, 4.01, 17.33], [1.56, 1.11, 17.33], [3.56, 9.13, 17.33], [9.01, 1.56, 17.45], [1.23, 6.68, 17.45], [3.89, 3.56, 17.45], [6.35, 8.68, 17.45], [7.68, 0.0, 18.22], [2.56, 5.12, 18.22], [4.78, 7.68, 18.56], [5.46, 2.56, 18.56], [0.34, 2.56, 18.56], [9.9, 7.68, 18.56], [2.56, 0.0, 18.9], [7.68, 5.12, 18.9], [1.23, 8.68, 19.67], [9.01, 3.56, 19.67], [6.35, 6.68, 19.67], [3.89, 1.56, 19.67], [1.56, 4.01, 19.79], [3.56, 6.23, 19.79], [8.68, 9.13, 19.79], [6.68, 1.11, 19.79], [6.23, 3.89, 20.12], [1.11, 1.23, 20.12], [9.13, 6.35, 20.12], [4.01, 9.01, 20.12], [7.68, 7.68, 21.12], [7.68, 2.56, 21.12], [2.56, 2.56, 21.12], [2.56, 7.68, 21.12], [5.12, 0.34, 21.12], [0.0, 4.78, 21.12], [0.0, 9.9, 21.12], [5.12, 5.46, 21.12], [9.13, 1.23, 22.12], [4.01, 3.89, 22.12], [6.23, 9.01, 22.12], [1.11, 6.35, 22.12], [3.56, 1.11, 22.45], [1.56, 9.13, 22.45], [6.68, 6.23, 22.45], [8.68, 4.01, 22.45], [3.89, 6.68, 22.57], [6.35, 1.56, 22.57], [9.01, 8.68, 22.57], [1.23, 3.56, 22.57], [2.57, 5.11, 23.32], [7.66, 0.01, 23.35], [9.9, 2.56, 23.67], [0.35, 7.7, 23.68], [5.42, 7.7, 23.71], [4.77, 2.53, 23.68], [7.67, 5.14, 24.03], [2.61, 10.18, 24.04], [6.33, 3.58, 24.75], [3.88, 8.63, 24.95], [1.26, 1.52, 24.72], [9.0, 6.7, 24.92], [6.62, 9.17, 24.95], [8.66, 1.14, 24.9], [3.55, 3.96, 24.88], [1.58, 6.25, 24.84], [1.11, 9.01, 25.22], [6.23, 6.38, 25.23], [4.08, 1.14, 25.28], [9.09, 3.89, 25.26], [2.62, 2.45, 26.17], [2.49, 7.7, 26.44], [7.58, 7.84, 26.2], [7.61, 2.59, 26.19], [0.14, 5.48, 26.09], [4.96, 9.76, 26.57], [5.07, 4.84, 26.21], [0.01, 0.31, 26.18], [3.82, 6.19, 27.15], [9.0, 9.14, 27.08], [1.19, 3.88, 27.01], [6.17, 1.2, 27.48], [6.64, 4.05, 27.54], [1.45, 1.16, 27.55], [3.44, 8.99, 27.87], [8.89, 1.69, 27.68], [1.1, 6.54, 27.61], [3.88, 3.43, 27.63], [6.45, 8.7, 27.78], [7.78, 10.19, 28.35], [2.49, 5.1, 28.35], [5.49, 2.79, 28.68], [0.38, 2.59, 28.44], [1.44, 3.8, 29.75], [0.93, 8.39, 48.67], [3.69, 0.91, 48.61], [0.47, 0.58, 48.56], [8.49, 2.81, 48.56], [8.92, 8.28, 48.57], [0.82, 6.14, 48.57], [0.53, 2.86, 48.41], [8.38, 0.48, 48.36], [6.93, 9.28, 47.16], [2.39, 1.51, 46.94], [4.29, 9.85, 46.93], [1.66, 9.12, 46.75], [0.8, 5.67, 46.6], [3.34, 8.24, 46.57], [0.79, 0.56, 46.56], [8.45, 8.26, 46.6], [10.14, 2.24, 46.34], [9.4, 9.87, 46.24], [7.52, 1.5, 46.23], [9.97, 7.19, 46.11], [3.46, 0.68, 44.88], [0.95, 8.4, 44.74], [7.94, 8.2, 44.64], [5.86, 0.04, 44.64], [1.23, 0.53, 44.6], [3.31, 8.69, 44.59], [8.21, 0.31, 44.47], [0.6, 2.94, 44.35], [9.45, 1.55, 43.17], [9.96, 9.12, 43.04], [1.66, 7.18, 43.04], [4.15, 1.37, 42.89], [3.26, 8.16, 42.65], [0.7, 5.6, 42.65], [8.38, 8.15, 42.65], [0.7, 0.47, 42.65], [7.48, 9.82, 42.41], [1.67, 2.07, 42.26], [9.97, 4.01, 42.26], [2.18, 9.64, 42.13], [0.8, 8.26, 40.95], [3.43, 0.64, 40.84], [0.16, 0.43, 40.71], [8.33, 2.5, 40.7], [8.83, 8.12, 40.68], [0.66, 6.05, 40.68], [0.45, 2.79, 40.55], [8.19, 0.29, 40.44], [6.81, 9.15, 39.26], [2.2, 1.36, 39.13], [4.14, 9.66, 39.13], [1.5, 8.96, 38.98], [0.61, 5.51, 38.74], [3.17, 8.07, 38.74], [0.61, 0.39, 38.74], [8.29, 8.07, 38.74], [9.96, 2.06, 38.5], [9.26, 9.67, 38.35], [7.32, 1.36, 38.35], [9.78, 7.0, 38.22], [3.27, 0.49, 37.04], [0.79, 8.24, 36.93], [2.64, 2.9, 36.79], [0.56, 4.98, 36.79], [1.07, 0.36, 36.77], [3.14, 8.53, 36.77], [8.04, 0.14, 36.64], [0.43, 2.77, 36.53], [9.26, 1.37, 35.26], [9.78, 8.96, 35.25], [1.52, 7.0, 35.28], [3.96, 1.16, 35.05], [3.09, 8.01, 34.84], [0.53, 5.44, 34.81], [8.22, 7.97, 34.8], [0.52, 0.28, 34.81], [7.31, 9.65, 34.62], [1.48, 1.88, 34.4], [9.8, 3.83, 34.38], [1.99, 9.48, 34.29], [0.9, 8.11, 32.72], [3.19, 0.38, 32.86], [10.22, 0.16, 32.72], [8.05, 2.25, 32.78], [8.71, 8.06, 32.8], [0.5, 6.01, 32.91], [0.29, 2.57, 32.67], [8.0, 0.02, 32.68], [1.74, 4.05, 32.15], [1.86, 1.33, 31.25], [4.0, 9.42, 31.1], [1.52, 8.85, 30.63], [5.48, 0.27, 30.93], [3.18, 8.21, 29.69], [0.46, 0.11, 30.78], [2.82, 2.98, 30.95], [9.66, 1.73, 30.38], [9.05, 9.46, 30.13], [7.01, 1.28, 30.19], [9.7, 6.68, 30.51], [6.05, 3.27, 48.67], [8.81, 6.03, 48.61], [5.59, 5.7, 48.56], [3.37, 7.93, 48.56], [3.8, 3.16, 48.57], [5.94, 1.02, 48.57], [5.65, 7.98, 48.41], [3.27, 5.6, 48.36], [1.81, 4.16, 47.16], [7.51, 6.63, 46.94], [9.41, 4.74, 46.93], [6.78, 4.0, 46.75], [5.92, 0.55, 46.6], [8.46, 3.12, 46.57], [5.91, 5.68, 46.56], [3.33, 3.14, 46.6], [5.02, 7.36, 46.34], [4.28, 4.75, 46.24], [2.4, 6.62, 46.23], [4.85, 2.07, 46.11], [8.58, 5.8, 44.88], [6.07, 3.28, 44.74], [2.82, 3.08, 44.64], [0.74, 5.16, 44.64], [6.35, 5.65, 44.6], [8.43, 3.57, 44.59], [3.09, 5.43, 44.47], [5.72, 8.06, 44.35], [4.33, 6.67, 43.17], [4.84, 4.0, 43.04], [6.78, 2.07, 43.04], [9.27, 6.49, 42.89], [8.38, 3.04, 42.65], [5.82, 0.48, 42.65], [3.26, 3.03, 42.65], [5.82, 5.59, 42.65], [2.37, 4.7, 42.41], [6.79, 7.19, 42.26], [4.85, 9.13, 42.26], [7.3, 4.52, 42.13], [5.92, 3.14, 40.95], [8.55, 5.76, 40.84], [5.28, 5.55, 40.71], [3.21, 7.62, 40.7], [3.71, 3.0, 40.68], [5.78, 0.93, 40.68], [5.57, 7.91, 40.55], [3.07, 5.41, 40.44], [1.69, 4.03, 39.26], [7.32, 6.48, 39.13], [9.26, 4.54, 39.13], [6.62, 3.84, 38.98], [5.73, 0.39, 38.74], [8.29, 2.95, 38.74], [5.73, 5.51, 38.74], [3.17, 2.95, 38.74], [4.84, 7.18, 38.5], [4.14, 4.55, 38.35], [2.21, 6.48, 38.35], [4.66, 1.88, 38.22], [8.39, 5.61, 37.04], [5.91, 3.12, 36.93], [7.76, 8.02, 36.79], [5.68, 10.1, 36.79], [6.19, 5.48, 36.77], [8.26, 3.41, 36.77], [2.92, 5.26, 36.64], [5.55, 7.89, 36.53], [4.18, 6.48, 35.29], [4.72, 3.83, 35.13], [6.61, 1.92, 35.17], [9.05, 6.28, 35.05], [8.21, 2.89, 34.82], [5.64, 0.3, 34.84], [3.09, 2.84, 34.77], [5.69, 5.44, 34.77], [2.2, 4.52, 34.7], [6.62, 7.04, 34.29], [4.72, 8.95, 34.44], [7.17, 4.36, 34.19], [5.76, 2.97, 33.1], [8.49, 5.62, 32.9], [5.14, 5.28, 32.74], [3.06, 7.57, 32.96], [3.67, 2.66, 32.81], [5.68, 0.71, 32.8], [5.23, 7.86, 32.48], [2.99, 5.51, 32.93], [6.75, 9.07, 31.14], [7.12, 6.36, 31.28], [9.28, 4.17, 31.35], [6.54, 3.76, 30.6], [0.7, 5.26, 30.96], [8.13, 2.76, 30.93], [5.53, 5.46, 30.82], [8.27, 7.82, 30.89], [4.71, 7.06, 30.33], [4.12, 4.32, 30.17], [2.24, 6.35, 30.22], [4.4, 1.75, 30.32]], "largest_force_eV_per_A": 0.062}, "notes_on_the_results": {"known_limit": "Where our DFT code holds a lanthanide's 4f shell in the core, it uses pslibrary's PAW files with an added f projector. That projector was set by agreement with VASP, so a repeat in VASP isn't wholly independent. ", "warnings": ["Alone, the slab of Lu₂O₃ has states deep in its gap, as a face that isn't fully reconstructed does. Its bare levels, the dipole and the work may therefore be far from a real surface's, and so may the line-up where the crystals hardly bond.", "In the slab of NaMgF₃, the elements' potentials have shifted from the bulk's by amounts that differ by 0.27 eV, and their mean places its edges.", "The joined cell has rearranged, moving an atom of Mg in NaMgF₃ by 1.3 Å, and another search could end elsewhere."]}, "run_times": ["structure search with the learned potential PET-MAD and D3 (360 atoms): 2,715 s on 16 vCPUs (AMD EPYC).", "r²SCAN+rVV10 potentials and edges of a bulk crystal in our DFT code (40 atoms): 13 s on 16 vCPUs (AMD EPYC).", "HSE06 band edges of a bulk crystal in our DFT code (40 atoms): 102 s on 60 vCPUs (AMD EPYC).", "r²SCAN+rVV10 potentials and edges of a bulk crystal in our DFT code (20 atoms): 5 s on 16 vCPUs (AMD EPYC).", "HSE06 band edges of a bulk crystal in our DFT code (20 atoms): 13 s on 16 vCPUs (AMD EPYC).", "r²SCAN+rVV10 relaxation of a slab in our DFT code, 9 runs (160 to 360 atoms): 752 to 17,876 s each on 16 vCPUs (AMD EPYC, Intel Xeon).", "r²SCAN+rVV10 single point of a slab in our DFT code, 5 runs (160 to 360 atoms): 207 to 3,598 s each on 16 vCPUs (AMD EPYC).", "r²SCAN+rVV10 relaxation of a slab in our DFT code, 2 runs (200 atoms): 163 to 202 s each on 16 vCPUs (AMD EPYC).", "r²SCAN+rVV10 single point of a slab in our DFT code, 2 runs (200 atoms): 88 to 93 s each on 16 vCPUs (AMD EPYC)."]}